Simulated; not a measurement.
{"reaction": "VCl4 + SiH2Cl2 → V(SiHCl2)Cl3 + HCl", "what": "Silylation in the gas: the SiHCl2 of SiH2Cl2 takes the place of Cl on V, and that leaves with its H.", "about": "One reaction of two uncharged molecules in the gas. The first is a precursor for atomic layer or chemical vapour deposition, a fragment of one or the product of its earlier exchanges, and the other a co-reactant, etchant, by-product or radical that it may meet. Such reactions run where doses overlap, and are only analogues of those on a surface. The reaction was listed by rule, so the same pair may react faster in another way, and its molecules may never have been made. Each is taken as a monomer, though some, such as BH3 and many of Al's, dimerise. Formulas show which atoms are joined, and no multiple bonds.", "method": {"program": "PySCF 2.15.1, in Gaussian basis sets with density fitting. Elements beyond Kr have scalar-relativistic core potentials, and lighter ones no relativity.", "search": "The learned potential OrbMol-v2 searched each molecule's shapes, conformers and spins. It sought the path from random guesses with the bonds half made, and by drawing the free molecules together, and followed each saddle down on both sides. Isomers of one complex are taken to interconvert freely.", "structures": "The lowest few forms of each molecule and the lowest path's saddles were relaxed in ωB97X-D3(BJ), in def2-TZVP with def2-SVP on C and H. So were that path's intermediates, and the reactants' complex and the deepest one where the potential binds them by over 34 kJ/mol, in one whole spin. That functional also gave the harmonic vibrations (by finite differences), the dipoles, the Mayer bond orders and the Hirshfeld charges, whose free atoms are spherical, spin-restricted Hartree–Fock ones.", "energies": "Single points on those structures in def2-TZVPD, with no counterpoise correction. ωB97M-V is the main method, and each molecule has the spin that is lowest in it. Open shells are unrestricted, and so is a singlet saddle, pair's complex or molecule with a partly filled d shell, where ωB97X-D3(BJ) finds that lower. Those states were tested for stability only in that functional, from which the others start. The d⁰ molecules of Cr, Ru and Os were tested too, unless a doubt says otherwise, but are taken as open shells only where all four functionals prefer that by 8 kJ/mol or more, since exact exchange favours it. Other singlet molecules are restricted and untested. r²SCAN has no exact exchange, and usually puts barriers too low. Spin–orbit coupling is left out, but for the levels of free O, OH and halogen atoms, which are from separate first-order PBE0 runs in our DFT code.", "CCSD(T)": "On restricted Hartree–Fock orbitals with a frozen core, in def2-TZVPP, plus MP2's change on going to def2-QZVPP. It isn't extrapolated to a complete basis. Transition metals' outer s and p shells, and the d shells of Ga to Br and In to I, are correlated in these valence bases with no counterpoise correction, which overbinds their saddles and complexes (by up to 26 kJ/mol, or 39%, in a few tests in MP2).", "thermal_terms": "Ideal gases at 1 bar, of rigid rotors with unscaled harmonic vibrations, each in one conformer. The entropy of modes under about 100 cm⁻¹ is damped by Grimme's formula. All the methods share these terms.", "rates": "Transition-state theory from the free reactants over each saddle, with Eckart's tunnelling. That is in series with their meeting, as hard spheres 5 Å across, and with the products' parting, by detailed balance with such a meeting (or for a single product, with its falling apart at kT/h). They're forward rates, in the limit of high pressure, with any complex in a steady state. An error of 10 kJ/mol changes one eightfold at 300 °C. The shared entropies' error can be tenfold too, and isn't in the spread."}, "known_errors": ["Against measurements on small molecules, ωB97M-V missed three of our five marks. Its reaction enthalpies are off by 7 kJ/mol on average (8%) in 27 cases with no transition metal, which passed, and by 20 (24%) in 14 with one, which missed. Its 16 rates of abstraction are off threefold on average, which passed. Its 12 other rates are off twentyfold, and their changes between like cases by 106%, which missed. The worst are its only two of transition metals: Ti(NMe2)4 with NH3 is ten million times too slow, for no known reason, and Fe(CO)4 with H2, which changes spin, 20,000 times too fast. Its 20 activation energies are off by 7 kJ/mol (42%), which missed. In that order CCSD(T), which lacks that Ti case, is off by 6%, 16%, elevenfold, eightfold and 21%. Four more cases have no calculated rate. Nearly all the rates are of silanes and germanes, and none is of Mo, W, Ru, Rh or Ir, nor of an exchange between centres, a silylation, an addition to an oxo or a transfer of O.", "In 47 random cases with a rate, most of them small, a separate search from other random starts gave one over ten times higher in 1 (2%), by 300,000 times, and over ten times lower in 2.", "DFT refines only the potential's lowest saddle for a stage, unless that fails. "], "molecules": {"VCl4": {"spin": "doublet", "reacting_bonds": ["V–Cl 2.12 Å, order 1.20"], "charges_e": ["V +0.34"], "dipole_D": 0.0, "symmetry_number": 12}, "SiH2Cl2": {"spin": "singlet", "reacting_bonds": ["H–Si 1.47 Å, order 0.94"], "dipole_D": 1.23, "symmetry_number": 2}, "V(SiHCl2)Cl3": {"spin": "doublet", "reacting_bonds": ["V–Si 2.42 Å, order 0.90"], "charges_e": ["V +0.27"], "dipole_D": 0.76, "symmetry_number": 1}, "HCl": {"spin": "singlet", "reacting_bonds": ["H–Cl 1.28 Å, order 0.99"], "dipole_D": 1.26, "symmetry_number": 1}}, "reaction_enthalpy_at_298_K_kJ_mol": {"ωB97M-V": 91.7, "PW6B95-D3(BJ)": 100.5, "PBE0-D3(BJ)": 98.3, "r²SCAN-D4": 121.5, "CCSD(T)": 101.3, "range": "29.8 kJ/mol, 29% of their mean size", "signs": "agree"}, "of_which_zero_point_kJ_mol": -6.3, "reaction_entropy_at_298_K_J_mol_K": -1.3, "ωB97M-V_reaction_free_energy_at_1_bar_kJ_mol": {"100 °C": 93.2, "200 °C": 94.7, "300 °C": 96.1, "400 °C": 97.7}, "paths": [{"whole_spin": "doublet", "tries": 192, "path": "The lowest found. A lower one may exist.", "stages": [{"saddle_between": "the reactants' complex and the products' complex, by descents in DFT", "imaginary_mode_cm-1": "650i", "enthalpy_over_the_free_reactants_at_298_K_kJ_mol": {"ωB97M-V": 157.4, "PW6B95-D3(BJ)": 149.4, "PBE0-D3(BJ)": 139.9, "r²SCAN-D4": 154.5, "range": "17.5 kJ/mol, 12% of their mean size", "signs": "agree"}, "of_which_zero_point_kJ_mol": -7.9, "entropy_at_298_K_J_mol_K": -149.8, "parting": ["V–Cl 2.43 Å, order 0.61", "H–Si 1.94 Å, order 0.19"], "forming": ["V–Si 2.79 Å, order 0.42", "H–Cl 1.43 Å, order 0.56"], "other_bonds_between_the_two": ["V–H 1.95 Å, order 0.16", "Cl–Si 2.93 Å, order 0.13", "Cl–Si 2.93 Å, order 0.14"], "charge_on_the_first_reactants_atoms_e": -0.1, "spin_on_them": 1.37, "structure_Å": "V 0.00 0.00 0.00; Cl 1.45 0.69 -1.46; Cl -1.00 -1.35 -1.75; Cl 0.85 -1.13 1.65; Cl -1.27 1.56 0.82; Cl -1.94 -3.22 1.49; Si -2.08 -1.18 1.44; H -1.44 -1.26 -0.39; H -1.89 -0.63 2.78; Cl -3.92 -0.71 0.71"}]}], "rates": {"°C": [100, 200, 300, 400], "log10_rate_constant_cm3_per_molecule_and_s": {"ωB97M-V": [-36.3, -31.6, -28.5, -26.3], "PW6B95-D3(BJ)": [-35.2, -30.7, -27.8, -25.7], "PBE0-D3(BJ)": [-33.8, -29.7, -26.9, -24.9], "r²SCAN-D4": [-35.9, -31.3, -28.2, -26.1], "range": [2.5, 1.9, 1.6, 1.4]}, "ωB97M-V_log10_chance_per_collision": [-26.7, -22.1, -19.0, -16.8], "ωB97M-V_limited_at_300_°C_by": "a saddle", "ωB97M-V_tunnelling_factor_at_the_highest_saddle": [1.3, 1.2, 1.1, 1.1]}, "doubts": ["Some of these results are doubtful; see the notes after them."], "notes_on_the_results": {"doubts": ["The doublet saddle mixes spins (⟨S²⟩ is 1.23 in ωB97M-V, for 0.75), so one determinant describes it poorly, and nothing was projected out."]}, "run_times": ["search over shapes, conformers and spins, with the learned potential OrbMol-v2, 4 runs (2 to 8 atoms): 10 to 25 s each on 4 vCPUs (AMD EPYC, Intel Xeon).", "ωB97X-D3(BJ) relaxations and vibrations, and single points in four functionals, in PySCF, 2 runs (5 to 8 atoms): 1,473 to 5,177 s each on 16 vCPUs (AMD EPYC).", "ωB97X-D3(BJ) relaxations and vibrations, and single points in four functionals, in PySCF, 2 runs (2 to 5 atoms): 8 to 66 s each on 4 vCPUs (AMD EPYC).", "search for a reaction's path, with the learned potential OrbMol-v2, 2 runs (10 atoms): 300 to 323 s each on 16 vCPUs (AMD EPYC).", "ωB97X-D3(BJ) saddle search and vibrations, and single points in four functionals, in PySCF (10 atoms): 4,908 s on 16 vCPUs (AMD EPYC).", "CCSD(T) in a triple-zeta basis, and MP2 in that and a quadruple-zeta one, in PySCF (5 atoms): 1,259 s on 16 vCPUs (Intel Xeon).", "CCSD(T) in a triple-zeta basis, and MP2 in that and a quadruple-zeta one, in PySCF, 2 runs (2 to 5 atoms): 4 to 63 s each on 4 vCPUs (AMD EPYC).", "CCSD(T) in a triple-zeta basis, and MP2 in that and a quadruple-zeta one, in PySCF (8 atoms): 12,787 s on 32 vCPUs (Intel Xeon)."]}